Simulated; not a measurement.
{"subject": "Segregation of Ta to the Σ11 (332)[1-10] symmetric tilt boundary of Cu (fcc)", "series": ["Guests at the Σ11 (332)[1-10] symmetric tilt boundary of Cu (fcc), in which the guest changes", "Ta at the grain boundaries of Cu (fcc), in which the boundary changes", "Ta at the Σ11 (332)[1-10] symmetric tilt boundary of fcc metals, in which the host changes"], "method": "Plane-wave PAW r²SCAN, at a cutoff of 450 eV, with no spin–orbit coupling, zero-point energy or entropy. The periodic cell has 248 sites and one guest for every 1.20 nm² of the boundary, 10.1 Å from its images. Its size is fixed, and its second boundary, whose atoms are held, is 12.1 Å away. The learned potential PET-MAD proposed forms at the boundary from 25 starts. r²SCAN relaxed 6 of those forms, mostly the likeliest to be lowest. The perfect crystal, in a cell of 108 sites, was searched likewise. The starts had the guest both on sites and in holes, and an atom that it replaces goes to the perfect crystal. A guest beside a vacancy wasn't tried, and a large one may lie lower there. Relaxations ran to 0.015 eV/Å, looser than the program's default, on 4 k-points with a Gaussian smearing of 0.25 eV. Each energy is a single point on 21 k-points, at a smearing of 0.15 eV, with a search for lower electronic states, extrapolated to no smearing. In those the program solves a few k-points and interpolates to the rest, which isn't its default, and the search's trials take a coarser mesh. The other cells' meshes are about as dense. The other methods are such single points on r²SCAN's lowest structures, scaled to their own volume of Cu: PBEsol (360 eV, lengths × 0.9964) and RPBE (360 eV, lengths × 1.0269). Neighbours are an element's atoms up to 1.25 times as far as its nearest. A segregation energy is a form's energy less that of the guest's lowest form in the perfect crystal, so a negative one means that the boundary binds it. Whether the guest would dissolve or precipitate isn't tested.", "known_errors": "In our tests on 14 cases in metals, twice the area moved the lowest segregation energy by 0.04 eV on average (6% of the mean size, and at most 0.20 eV), and the change in the work of separation by 0.05 eV on average (5% of the mean size, and at most 0.39 eV). Harder searches on other potentials found a form over 0.05 eV lower, in the bulk or at the boundary, in none of 40 random cases, and on the faces in 1 of 40.", "lab_check": "This sort missed its lab check, of segregation energies in metals. Differences between guests' enthalpies in one metal were off by 0.43 eV, or 139% of their measured size. The median of three of our higher-energy boundaries stood for a polycrystal. Ours is the lowest site's energy at 0 K, while a measurement is made hot, and averages over many sites.", "clean_boundary": {"method": "r²SCAN", "crystal": "fcc", "sigma": 11, "disorientation_deg": 50.48, "energy_J_m2": 0.771, "excess_volume_A": 0.24, "work_of_separation_J_m2": 2.65, "roomiest_hole_radius_A": 2.02, "roomiest_hole_radius_in_the_bulk_A": 1.79, "repeat_in_coincidence_cells": 1, "found_by": "A search of 1,352 trials on interatomic potentials, ranked by the learned PET-MAD, varied the grains' slide, the boundary's number of atoms and its repeat, at the crystal's composition. r²SCAN relaxed the lowest candidates, and this is the lowest of those that ended soundly, or the simplest that ties with it."}, "in_the_perfect_crystal": [{"form": "in place of Cu", "r²SCAN": {"site_without_the_guest": {"neighbours": "12 Cu at a mean 2.53 Å", "Voronoi_volume_A3": 11.4}, "guest_to_neighbours_A": {"Cu": [2.59, 2.59, 2.59, 2.59, 2.59, 2.59, 2.59, 2.59, 2.59, 2.59, 2.59, 2.59]}, "guest_Voronoi_volume_A3": 12.3, "largest_move_of_the_host_A": 0.06, "guest_Bader_charge_e": 1.18}}], "at_the_boundary": [{"form": "in place of Cu, 1.5 Å from the plane (the roomiest site)", "such_places_per_nm2": 6.67, "r²SCAN": {"site_without_the_guest": {"neighbours": "12 Cu at a mean 2.63 Å", "Voronoi_volume_A3": 12.9}, "guest_to_neighbours_A": {"Cu": [2.56, 2.56, 2.58, 2.58, 2.64, 2.64, 2.7, 2.7, 2.78, 2.79, 2.79, 2.92, 2.94]}, "guest_Voronoi_volume_A3": 13.7, "largest_move_of_the_host_A": 0.13, "guest_Bader_charge_e": 1.21, "segregation_energy_eV": -0.42}}, {"form": "in place of Cu, 1.1 Å from the plane", "such_places_per_nm2": 6.67, "r²SCAN": {"site_without_the_guest": {"neighbours": "11 Cu at a mean 2.56 Å", "Voronoi_volume_A3": 12.4}, "guest_to_neighbours_A": {"Cu": [2.43, 2.57, 2.58, 2.61, 2.61, 2.7, 2.7, 2.72, 2.72, 2.74, 2.76]}, "guest_Voronoi_volume_A3": 13.8, "largest_move_of_the_host_A": 0.32, "guest_Bader_charge_e": 1.24, "segregation_energy_eV": -0.24}}, {"form": "in place of Cu, 3.6 Å from the plane", "such_places_per_nm2": 6.67, "r²SCAN": {"site_without_the_guest": {"neighbours": "12 Cu at a mean 2.56 Å", "Voronoi_volume_A3": 11.9}, "guest_to_neighbours_A": {"Cu": [2.54, 2.56, 2.57, 2.58, 2.58, 2.67, 2.67, 2.68, 2.69, 2.7, 2.7, 2.76, 3.07]}, "guest_Voronoi_volume_A3": 12.9, "largest_move_of_the_host_A": 0.19, "guest_Bader_charge_e": 1.2, "segregation_energy_eV": -0.2}}, {"form": "in place of Cu, 0.7 Å from the plane", "such_places_per_nm2": 6.67, "r²SCAN": {"site_without_the_guest": {"neighbours": "12 Cu at a mean 2.55 Å", "Voronoi_volume_A3": 11.8}, "guest_to_neighbours_A": {"Cu": [2.57, 2.57, 2.58, 2.58, 2.6, 2.6, 2.61, 2.64, 2.65, 2.67, 2.67, 2.68]}, "guest_Voronoi_volume_A3": 12.8, "largest_move_of_the_host_A": 0.12, "guest_Bader_charge_e": 1.17, "segregation_energy_eV": -0.19}}, {"form": "in place of Cu, 3.3 Å from the plane", "such_places_per_nm2": 6.67, "r²SCAN": {"site_without_the_guest": {"neighbours": "12 Cu at a mean 2.54 Å", "Voronoi_volume_A3": 11.5}, "guest_to_neighbours_A": {"Cu": [2.57, 2.57, 2.58, 2.58, 2.59, 2.61, 2.61, 2.61, 2.62, 2.62, 2.65, 2.65]}, "guest_Voronoi_volume_A3": 12.5, "largest_move_of_the_host_A": 0.12, "guest_Bader_charge_e": 1.18, "segregation_energy_eV": -0.16}}, {"form": "in place of Cu, 3.0 Å from the plane (the tightest site)", "such_places_per_nm2": 6.67, "r²SCAN": {"site_without_the_guest": {"neighbours": "12 Cu at a mean 2.53 Å", "Voronoi_volume_A3": 11.4}, "guest_to_neighbours_A": {"Cu": [2.57, 2.57, 2.58, 2.58, 2.59, 2.59, 2.59, 2.6, 2.6, 2.62, 2.62, 2.64]}, "guest_Voronoi_volume_A3": 12.4, "largest_move_of_the_host_A": 0.15, "guest_Bader_charge_e": 1.18, "segregation_energy_eV": -0.05}}], "lowest_form": {"segregation_energy_eV": {"r²SCAN": -0.42, "PBEsol": -0.45, "RPBE": -0.3}, "agreement": "The methods agree on the sign. In r²SCAN, PBEsol and RPBE the boundary binds the guest. They span 0.15 eV, or 33% of the largest."}, "cohesion": {"method": "The cell is parted at the weakest cut that was found for the clean boundary (others may be as weak) by 13 Å of vacuum, with a dipole correction, and relaxed. The change in the work of separation is the guest's energy on the faces less that in its lowest form at the boundary (Rice and Wang's measure), so a positive one strengthens it and a negative one embrittles it. This is ideal brittle parting, with no plasticity, and it matters only as far as the guest gathers there. r²SCAN relaxed 4 of the potential's forms on the faces.", "lab_check": "This sort passed its lab check, of the sign of a guest's effect on cohesion in metals. Most of those measurements are loose, and the size of the change is unchecked.", "with_the_guest_in_its_lowest_form_on_or_just_under_either_face": {"form": "in place of Cu, 2.0 Å beneath the outermost plane of a face", "r²SCAN": {"site_without_the_guest": {"neighbours": "12 Cu at a mean 2.53 Å", "Voronoi_volume_A3": 11.4}, "guest_to_neighbours_A": {"Cu": [2.46, 2.57, 2.57, 2.59, 2.59, 2.6, 2.6, 2.62, 2.62, 2.66, 2.67, 2.68]}, "guest_Voronoi_volume_A3": 12.4, "largest_move_of_the_host_A": 0.25, "guest_Bader_charge_e": 1.22, "change_in_work_function_eV": -0.07, "segregation_energy_eV": -0.21}, "change_in_work_of_separation_eV_per_guest": {"r²SCAN": 0.21, "PBEsol": 0.25, "RPBE": 0.12}, "at_this_coverage": {"r²SCAN": {"J_m2": 0.03, "percent_of_the_clean_work": 1.1}}, "agreement": "The methods agree on the sign. In r²SCAN, PBEsol and RPBE it raises the work of separation of the boundary. They span 0.13 eV, or 52% of the largest."}, "with_the_guest_left_where_that_cut_finds_it": {"form": "in place of Cu, 1.2 Å beneath the outermost plane of a face, though open to the vacuum", "r²SCAN": {"site_without_the_guest": {"neighbours": "9 Cu at a mean 2.52 Å"}, "guest_to_neighbours_A": {"Cu": [2.55, 2.55, 2.58, 2.58, 2.58, 2.59, 2.62, 2.63, 2.66]}, "largest_move_of_the_host_A": 0.1, "guest_Bader_charge_e": 1.06, "change_in_work_function_eV": 0.0, "segregation_energy_eV": 0.33}, "change_in_work_of_separation_eV_per_guest": {"r²SCAN": 0.75, "PBEsol": 0.78, "RPBE": 0.81}, "at_this_coverage": {"r²SCAN": {"J_m2": 0.1, "percent_of_the_clean_work": 3.8}}, "agreement": "The methods agree on the sign. In r²SCAN, PBEsol and RPBE it raises the work of this parting, which isn't the easiest. They span 0.06 eV, or 7% of the largest."}}, "structure": {"about": "The lowest form at the boundary, relaxed in r²SCAN, in Å, from the guest outwards. The boundary is normal to z.", "cell": [[10.113, 0.0, 0.0], [5.057, 11.859, 0.0], [0.0, 0.0, 24.108]], "atoms": "Ta 0.00 0.00 0.00; Cu 1.31 -1.94 -1.04; Cu -1.32 -1.94 -1.04; Cu -2.57 0.13 -0.10; Cu 2.58 0.12 -0.08; Cu -1.29 0.90 2.12; Cu 1.30 0.90 2.12; Cu -1.28 2.38 0.00; Cu 1.28 2.38 0.00; Cu -1.27 1.20 -2.17; Cu 1.27 1.20 -2.17; Cu 0.00 -1.21 2.51; Cu 0.00 -0.86 -2.80; Cu 0.00 -2.83 0.79; Cu 0.00 3.03 2.00; Cu -2.52 -1.23 2.45; Cu 2.52 -1.23 2.45; Cu -2.53 -0.84 -2.81; Cu 2.54 -0.84 -2.81; Cu 0.00 3.42 -1.88; Cu 2.54 -2.90 0.80; Cu -2.54 -2.90 0.80; Cu 0.00 -4.10 -1.30; Cu 3.81 -1.86 -0.98; Cu -3.81 -1.86 -0.98; Cu -3.80 0.88 2.06; Cu 3.81 0.88 2.06; Cu -2.54 3.06 2.00; Cu 2.54 3.06 2.00; Cu -3.80 2.39 -0.01; Cu 3.80 2.39 -0.01; Cu 3.80 1.21 -2.18; Cu -3.80 1.21 -2.18; Cu 0.00 1.90 4.13; Cu -1.27 -0.26 4.41; Cu 1.27 -0.26 4.41; Cu -1.26 -3.02 -3.25; Cu 1.27 -3.02 -3.25; Cu -1.26 -3.52 2.80; Cu 1.26 -3.52 2.80; Cu -2.53 3.44 -1.90; Cu 2.53 3.44 -1.90; Cu 0.00 4.69 0.34; Cu 0.00 2.30 -4.12; Cu 1.26 0.20 -4.64; Cu -1.26 0.20 -4.64; Cu 2.55 -4.11 -1.30; Cu -2.55 -4.11 -1.30; Cu 5.06 0.13 -0.08; Cu -2.54 1.90 4.13; Cu 2.54 1.90 4.13; Cu -1.25 -5.05 0.75; Cu 1.26 -5.05 0.75; Cu 0.00 -2.47 4.71; Cu -2.53 4.70 0.33; Cu 2.54 4.70 0.33; Cu -2.53 2.30 -4.13; Cu 2.53 2.30 -4.13; Cu 0.00 -1.92 -5.15; Cu -1.26 4.11 3.77; Cu 1.27 4.11 3.77; Cu -5.05 -1.23 2.46; Cu -3.79 -0.26 4.38; Cu 3.79 -0.26 4.38; Cu -3.79 -3.00 -3.22; Cu -5.06 -0.84 -2.80; Cu 2.53 -2.46 4.69; Cu -2.53 -2.46 4.69; Cu -5.06 -2.90 0.81; Cu -3.79 -3.53 2.81; Cu -1.25 5.62 -1.59; Cu 1.26 5.62 -1.59; Cu -3.79 0.20 -4.64; Cu 3.79 0.20 -4.64; Cu -1.26 4.49 -3.81; Cu 1.26 4.49 -3.81; Cu -2.53 -1.91 -5.14; Cu 2.53 -1.91 -5.14; Cu 5.06 3.06 2.00; Cu 0.00 -5.19 -3.53; Cu -3.79 -5.07 0.76; Cu 0.00 0.78 6.34; Cu 5.06 3.44 -1.90; Cu 0.00 -5.77 2.89; Cu 0.00 1.24 -6.48; Cu -5.06 -4.08 -1.30; Cu 3.80 4.12 3.77; Cu -2.53 -5.19 -3.53; Cu 2.53 -5.19 -3.53; Cu 5.06 1.89 4.11; Cu -1.26 2.97 6.03; Cu 1.27 2.97 6.03; Cu -2.53 0.78 6.33; Cu 2.54 0.78 6.33; Cu -1.26 -1.41 6.62; Cu 1.27 -1.41 6.62; Cu 5.06 4.70 0.32; Cu 5.06 2.30 -4.12; Cu -2.52 -5.77 2.89; Cu 2.53 -5.76 2.90; Cu 1.26 -4.11 -5.46; Cu -1.26 -4.69 4.97; Cu -1.26 -4.11 -5.46; Cu 1.27 -4.69 4.97; Cu 3.79 5.64 -1.60; Cu 3.79 4.49 -3.82; Cu 1.26 3.39 -6.04; Cu -1.26 3.39 -6.04; Cu 2.53 1.24 -6.48; Cu -2.53 1.24 -6.48; Cu 1.27 -0.81 -7.08; Cu -1.26 -0.81 -7.08; Cu -5.06 -2.46 4.69; Cu -5.06 -1.92 -5.14; Cu 0.00 5.11 5.59; Cu -6.32 -3.00 -3.22; Cu 3.80 2.97 6.03; Cu -3.79 -1.41 6.61; Cu 3.79 -1.41 6.61; Cu -6.32 -3.53 2.81; Cu -3.79 -4.11 -5.45; Cu 0.00 -3.61 6.93; Cu -3.79 -4.70 4.97; Cu 3.79 3.39 -6.05; Cu 0.00 -3.05 -7.37; Cu -2.52 5.12 5.59; Cu 2.53 5.12 5.59; Cu 0.00 5.57 -5.74; Cu -5.05 -5.18 -3.52; Cu -3.79 -0.81 -7.08; Cu 3.80 -0.81 -7.08; Cu 5.06 0.78 6.32; Cu -6.32 -5.07 0.76; Cu -2.53 -3.60 6.91; Cu 2.53 -3.60 6.91; Cu -5.05 -5.77 2.90; Cu 5.06 1.24 -6.48; Cu 2.53 -3.04 -7.36; Cu -2.53 -3.04 -7.36; Cu -2.53 5.57 -5.74; Cu 2.53 5.57 -5.74; Cu 6.32 4.12 3.77; Cu -1.26 1.84 8.25; Cu 0.00 -0.34 8.54; Cu 1.27 1.84 8.25; Cu 6.32 5.64 -1.60; Cu 6.32 4.49 -3.82; Cu -1.26 2.26 -8.29; Cu 1.27 2.26 -8.29; Cu -2.53 -0.34 8.53; Cu 2.53 -0.34 8.54; Cu 0.00 4.04 7.94; Cu 5.06 5.12 5.59; Cu 0.00 4.47 -7.96; Cu 0.00 0.27 -9.16; Cu 6.32 2.97 6.03; Cu -2.53 4.04 7.94; Cu -3.79 1.84 8.25; Cu 2.53 4.04 7.94; Cu 3.79 1.84 8.25; Cu -1.26 -2.53 8.84; Cu 1.26 -2.52 8.84; Cu -5.05 -3.60 6.92; Cu -6.32 -4.11 -5.45; Cu -6.32 -4.69 4.97; Cu 6.32 3.39 -6.05; Cu -1.26 -5.25 -7.67; Cu 1.27 -5.25 -7.67; Cu 3.79 2.26 -8.29; Cu -3.79 2.26 -8.30; Cu -5.06 -3.04 -7.36; Cu -1.26 -5.71 7.43; Cu 1.27 -5.71 7.43; Cu 5.06 5.56 -5.74; Cu 2.53 4.47 -7.96; Cu -2.53 4.47 -7.96; Cu -2.53 0.27 -9.16; Cu 2.53 0.27 -9.16; Cu -1.26 -1.97 -9.24; Cu 1.26 -1.97 -9.24; Cu -5.06 -0.34 8.53; Cu -3.79 -2.52 8.84; Cu 3.79 -2.52 8.84; Cu -3.79 -5.24 -7.67; Cu -3.79 -5.71 7.43; Cu -3.79 -1.97 -9.24; Cu 3.79 -1.97 -9.24; Cu 5.06 4.04 7.95; Cu 0.00 -4.68 9.28; Cu 5.06 4.47 -7.96; Cu 5.06 0.27 -9.16; Cu 0.00 -4.27 -9.58; Cu 0.00 2.90 10.16; Cu -1.26 0.69 10.47; Cu 1.27 0.69 10.47; Cu 0.00 3.32 -10.06; Cu -2.53 -4.67 9.27; Cu 2.53 -4.67 9.27; Cu -2.53 -4.27 -9.58; Cu 2.53 -4.27 -9.58; Cu 0.00 -1.45 10.76; Cu -2.53 2.90 10.16; Cu 2.53 2.90 10.16; Cu -2.53 3.32 -10.06; Cu 2.53 3.32 -10.06; Cu -2.53 -1.45 10.76; Cu 2.53 -1.45 10.76; Cu -3.79 0.69 10.47; Cu 3.79 0.69 10.47; Cu -1.26 5.13 9.88; Cu 1.26 5.13 9.88; Cu -6.32 -5.24 -7.67; Cu -6.32 -5.71 7.43; Cu -1.26 -0.44 -11.30; Cu 1.26 -0.44 -11.30; Cu -1.26 5.49 -10.01; Cu 1.27 5.49 -10.01; Cu -5.06 -4.67 9.27; Cu 0.00 -2.61 -11.25; Cu -5.06 -4.27 -9.58; Cu 5.06 2.90 10.16; Cu 5.06 3.32 -10.06; Cu -1.26 -3.67 11.09; Cu 1.27 -3.67 11.09; Cu 3.79 5.13 9.88; Cu -2.53 -2.61 -11.25; Cu 2.53 -2.61 -11.25; Cu 0.00 1.66 -11.73; Cu -3.79 -0.44 -11.30; Cu 3.79 -0.44 -11.30; Cu -5.06 -1.45 10.76; Cu 3.79 5.49 -10.01; Cu -2.53 1.66 -11.73; Cu 2.53 1.66 -11.73; Cu -3.79 -3.67 11.09; Cu -5.06 -2.61 -11.25; Cu -1.26 3.96 12.04; Cu 1.27 3.96 12.04; Cu 6.32 5.13 9.88; Cu 5.06 1.66 -11.73; Cu 6.32 5.49 -10.01; Cu 0.00 -5.66 11.95; Cu 3.79 3.96 12.04; Cu -6.32 -3.67 11.09; Cu -2.53 -5.66 11.95; Cu 2.53 -5.66 11.95; Cu -5.06 -5.66 11.95; Cu 6.32 3.96 12.04"}, "run_times": ["relaxations with the learned potential PET-MAD, which propose the guest's sites, 3 runs (108 to 248 atoms): 130 to 369 s each on 16 vCPUs (AMD EPYC, Intel Xeon).", "r²SCAN relaxation, 4 runs (108 to 109 atoms): 95 to 391 s each on 8 vCPUs (AMD EPYC).", "r²SCAN single point, with a search for lower electronic states, in the DFT code, 2 runs (108 atoms): 354 to 634 s each on 16 vCPUs (AMD EPYC).", "PBEsol stresses of the perfect crystal, for its lattice, in the DFT code (1 atoms): 4 s on 16 vCPUs (AMD EPYC).", "PBEsol single point, with a search for lower electronic states, in the DFT code, 2 runs (108 atoms): 319 to 618 s each on 8 vCPUs (AMD EPYC).", "RPBE stresses of the perfect crystal, for its lattice, in the DFT code (1 atoms): 5 s on 16 vCPUs (AMD EPYC).", "RPBE single point, with a search for lower electronic states, in the DFT code, 2 runs (108 atoms): 466 to 627 s each on 8 vCPUs (AMD EPYC).", "r²SCAN relaxation, 2 runs (248 atoms): 231 to 303 s each on 16 vCPUs (AMD EPYC, Intel Xeon).", "r²SCAN relaxation, 6 runs (248 atoms): 376 to 536 s each on 32 vCPUs (AMD EPYC, Intel Xeon).", "r²SCAN single point, with a search for lower electronic states, in the DFT code (248 atoms): 1,270 s on 32 vCPUs (Intel Xeon).", "r²SCAN single point, with a search for lower electronic states, in the DFT code, 8 runs (248 atoms): 56 to 101 s each on one H100.", "PBEsol single point, with a search for lower electronic states, in the DFT code, 3 runs (248 atoms): 42 to 62 s each on one H100.", "PBEsol single point, with a search for lower electronic states, in the DFT code, 2 runs (248 atoms): 46 to 56 s each on one H200.", "RPBE single point, with a search for lower electronic states, in the DFT code, 3 runs (248 atoms): 49 to 73 s each on one H100.", "RPBE single point, with a search for lower electronic states, in the DFT code, 2 runs (248 atoms): 44 to 61 s each on one H200.", "r²SCAN relaxation (248 atoms): 18 s on one H200.", "r²SCAN relaxation, 5 runs (248 to 249 atoms): 23 to 36 s each on one H100.", "r²SCAN single point, with a search for lower electronic states, in the DFT code (248 atoms): 106 s on one H200."]}